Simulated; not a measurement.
{"series": "Adsorption of OHx on TiN(111), with a full layer of O in the places of the next N, beyond DFT", "what_changes": "the number of H", "about": "These values are gathered from the members' own records, and the series may have further members that aren't given here. A pair of members is compared in the methods that have both. The methods disagree on it if two put it in opposite orders, each by more than any stated margin, and it's otherwise too close to tell if one is within that margin. Signs are counted likewise. A percentage is null where the mean size is within the margin. Agreement between methods doesn't show that they're right.", "quantities": [{"quantity": "adsorption energy, in eV", "methods_and_checks": ["Plane-wave PAW DFT, with one adsorbate in a periodic slab's cell. A learned potential proposed the poses, r²SCAN+rVV10 relaxed the best, and the other functionals took its lowest structure, which they relaxed again on metals and left as it was elsewhere, so another form may be lower in them. Each value is for the lowest structure found in which the adsorbate stays whole, counted from the clean slab and the free adsorbate, and is negative for binding. A member that reacted in every start, or in effect in its lowest structure, is missing. Reactions weren't searched for and no barrier was calculated, so a member with no remark on a lower product may be only metastable too. Members can also differ in their cell, as each one's coverage shows, and unlike surfaces in their slab's thickness and in how fully they're ended. The methods beyond DFT are single points on r²SCAN+rVV10's structures. The RPA takes the whole slab and PBEsol's orbitals, and rSE adds renormalised single excitations. A CCSD(T)-corrected value is RPA+rSE's on the slab, or failing that r²SCAN+rVV10's, plus CCSD(T)'s difference from it on a capped cluster."], "members": [{"member": "O", "note": "1.1 per nm²; O bonded to the surface's Ti at 1.60 Å, with 3 Ti–N bonds of the slab opened; in r²SCAN+rVV10 its class is unchecked against measurements; in RPA its class is unchecked against measurements", "RPA": -4.74, "r²SCAN+rVV10": -5.4, "rev-vdW-DF2": -5.45, "vdW-DF2": -6.13, "RPBE": -5.44}, {"member": "OH", "note": "1.1 per nm²; O bonded to the surface's Ti at 1.78 Å, with 3 Ti–N bonds of the slab opened; in r²SCAN+rVV10 its class is unchecked against measurements; in RPA its class is unchecked against measurements", "RPA": -3.38, "r²SCAN+rVV10": -3.87, "rev-vdW-DF2": -3.87, "vdW-DF2": -4.42, "RPBE": -3.78}, {"member": "H2O", "note": "1.1 per nm²; O bonded to the surface's Ti at 2.30 Å; in r²SCAN+rVV10 its class is unchecked against measurements; its own record has a doubt; in RPA its class is unchecked against measurements", "RPA": -0.13, "r²SCAN+rVV10": -0.28, "rev-vdW-DF2": -0.18, "vdW-DF2": -0.65, "RPBE": 0.08}], "agreement": {"margin": 0.05, "all methods": {"on_each_member's_sign": {"agree": 2, "disagree": 1}, "on_each_pair's_order": {"agree": 3, "disagree": 0}}, "r²SCAN+rVV10 against RPA": {"on_each_member's_sign": {"agree": 3, "disagree": 0}, "on_each_pair's_order": {"agree": 3, "disagree": 0}, "mean_difference": -0.433, "mean_absolute_difference_as_percent_of_the_mean_size": 15.8, "mean_absolute_difference_in_changes_between_members_as_percent_of_their_mean_size": 11.1}, "rev-vdW-DF2 against RPA": {"on_each_member's_sign": {"agree": 3, "disagree": 0}, "on_each_pair's_order": {"agree": 3, "disagree": 0}, "mean_difference": -0.417, "mean_absolute_difference_as_percent_of_the_mean_size": 15.2, "mean_absolute_difference_in_changes_between_members_as_percent_of_their_mean_size": 14.3}, "vdW-DF2 against RPA": {"on_each_member's_sign": {"agree": 3, "disagree": 0}, "on_each_pair's_order": {"agree": 3, "disagree": 0}, "mean_difference": -0.983, "mean_absolute_difference_as_percent_of_the_mean_size": 35.8, "mean_absolute_difference_in_changes_between_members_as_percent_of_their_mean_size": 18.9}, "RPBE against RPA": {"on_each_member's_sign": {"agree": 2, "disagree": 1}, "on_each_pair's_order": {"agree": 3, "disagree": 0}, "mean_difference": -0.297, "mean_absolute_difference_as_percent_of_the_mean_size": 15.9, "mean_absolute_difference_in_changes_between_members_as_percent_of_their_mean_size": 19.7}}}]}